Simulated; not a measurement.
{"material": "F-43m SiC(110) on P-3m1 TiS₂(0001)", "family": "junctions of semiconductors and insulators", "design": {"substrate": "TiS2", "film": "SiC", "fit": 1}, "method": "One abrupt interface between two stoichiometric slabs in vacuum, at 0 K, with the film strained to the substrate. Indices are on the axes of each space group's standard setting. Each crystal was relaxed beforehand in r²SCAN+rVV10 in VASP. The learned potential PET-MAD ranked its faces and endings, and with D3 chose the arrangement, and but for magnetic metals and some other magnets set the film's thinning and inner displacements and each slab's far face, which DFT holds as they are. r²SCAN+rVV10 in our DFT code (PAW, 480 eV, dipole correction) relaxed up to 6 Å on each side of the interface, and the same atoms of each slab alone, for up to three pairs of endings. The values are those of the pair with the highest work of separation less the cost of its two cuts, which is the potential's less what the bare slabs gain in DFT. Band edges are those of the unstrained bulk crystals in HSE06, plus any spin–orbit shift from r²SCAN in VASP, lined up by the atoms' potentials in each slab's middle, and followed to the interface along any field there.", "check_against_measurements": {"summary": "The valence offsets were compared with published measurements on 103 pairs, whatever face was measured, and the conduction offsets on 40, many of them derived from measured gaps. They were 0.91 and 0.93 eV off (root mean square). Half of the valence offsets were within 0.38 eV, but 19 missed by over 1 eV, and the worst by 3.9 eV. Sorted afterwards, those with a face that is said to be made neutral by a partly filled plane, or with a warning of a field, did no better than predicting no change, and those with a gap of over 6 eV were about 1.2 eV off. The work and the dipole are unchecked. About a fifth of the library was added after this comparison: most of its magnets, ordered alloys and semimetals, every crystal of over 24 atoms, and those with Pr, Nd or a noble gas.", "properties": {"valence offset": {"bar": "missed, with a mean error in a change of 0.92 eV, against a bar of 0.35 and 1.76 for predicting no change", "least_change_taken_as_resolved": "0.95 eV"}, "conduction offset": {"bar": "missed, with a mean error in a change of 0.70 eV, against a bar of 0.35 and 1.42 for predicting no change", "least_change_taken_as_resolved": "0.95 eV"}}}, "known_limit": "Our DFT code often warns that a k-mesh, which is shifted off Γ, lacks the crystal's symmetry. For 107 bulk crystals with that warning, the HSE06 gaps were within 0.1 eV of VASP's. Its effect on the slabs is untested.", "warnings": ["Nothing tests how far the two crystals would react in time, or whether this interface could be grown. Other faces, endings or oxygen contents can give very different values."], "caution": "Some of these results are doubtful; see the notes after them.", "substrate": {"formula": "TiS2", "space_group": "P-3m1", "lattice_lengths_A": [3.412, 3.412, 5.724], "face": "(0001)", "cells_in_the_ending": 1, "outer_planes_before_relaxing": "S, Ti at 1.4 Å, S at 2.8 Å", "on_the_relaxed_bare_face": "each element's outermost atom lies at a depth of 0.0 Å for S and 1.4 Å for Ti", "hse06_gap_eV": 0.61, "r2scan_rvv10_gap_without_spin_orbit_coupling_eV": 0.12, "spin_orbit_coupling_included": false, "bare_ionisation_energy_eV": 6.28, "bare_electron_affinity_eV": 5.67}, "film": {"formula": "SiC", "space_group": "F-43m", "lattice_lengths_A": [4.35, 4.35, 4.35], "face": "(110)", "cells_in_the_ending": 1, "outer_planes_before_relaxing": "SiC, SiC at 1.5 Å", "on_the_relaxed_bare_face": "each element's outermost atom lies at a depth of 0.0 Å for C and 0.3 Å for Si", "note": "The lattice lengths are the unstrained crystal's, and the bare levels the strained film's.", "hse06_gap_eV": 2.22, "r2scan_rvv10_gap_without_spin_orbit_coupling_eV": 1.68, "spin_orbit_coupling_included": false, "bare_ionisation_energy_eV": 6.48, "bare_electron_affinity_eV": 4.26}, "fit": "4 cells of SiC(110) on 5 of TiS₂(0001), with [1-10] along [1-100], in 50.4 Å² and 156 atoms; the film is strained by −2.0% and −3.9% in the plane and +0.8% along its normal", "values": {"valence_offset_eV": -0.48, "conduction_offset_eV": 1.13, "work_of_separation_J_per_m2": 0.59, "shortest_distance_across_A": 2.31, "interface_dipole_eV": -0.28, "alignment": "straddling (type I), with the lower conduction edge in TiS₂ and the higher valence edge in TiS₂"}, "standard_errors": {}, "definitions": {"valence_offset_eV": "The film's valence edge less the substrate's.", "conduction_offset_eV": "The film's conduction edge less the substrate's.", "work_of_separation_J_per_m2": "The energy to part the interface into two relaxed slabs, with the film still strained.", "shortest_distance_across_A": "The shortest distance between an atom of the substrate and one of the film.", "interface_dipole_eV": "How far joining raises the film's levels against the substrate's, from where a common vacuum level puts them."}, "search": ["the learned potential PET-MAD, with D3's dispersion, relaxed 32 placings, and has a work of separation of 0.82 J/m² for this one", "TiS₂ ends, before relaxing and in one cell of its face, in S, Ti at 1.4 Å, S at 2.8 Å", "SiC ends, before relaxing and in one cell of its face, in SiC, SiC at 1.5 Å"], "other_endings": [], "bonding": "shortest distance across 2.31 Å (Si–S, the film's atom first); contacts within 1.17 times their covalent radii and 0.7 Å of both atoms' shortest: Si–S 4.0 per nm² at 2.31–2.38 Å", "structure": {"cell_A": [[0.0, 5.91, 0.0], [-8.53, -2.955, 0.0], [0.0, 0.0, 53.76]], "symbols": "S Ti S S Ti S S Ti S S Ti S S Ti S S Ti S S Ti S S Ti S S Ti S S Ti S S Ti S S Ti S S Ti S S Ti S S Ti S S Ti S S Ti S S Ti S S Ti S S Ti S Si C Si C Si C Si C Si C Si C Si C Si C Si C Si C Si C Si C Si C Si C Si C Si C Si C Si C Si C Si C Si C Si C Si C Si C Si C Si C Si C Si C Si C Si C Si C Si C Si C Si C Si C Si C Si C Si C Si C Si C Si C Si C Si C Si C Si C Si C Si C Si C", "substrate_atoms": 60, "positions_from_the_learned_potential_A": [[-5.12, 0.98, 7.23], [-6.83, -0.01, 8.64], [-6.83, 1.97, 10.05], [-5.12, 0.98, 12.96], [-6.82, 0.0, 14.36], [-6.82, 1.97, 15.77], [-5.12, 0.98, 18.68], [-6.82, 0.0, 20.09], [-6.82, 1.97, 21.49], [-5.14, 0.94, 24.4], [-6.87, 0.07, 25.82], [-6.83, 2.04, 27.11], [-1.71, 0.98, 7.23], [-3.42, -0.01, 8.64], [-3.41, 1.97, 10.05], [-1.71, 0.98, 12.96], [-3.41, 0.0, 14.36], [-3.41, 1.97, 15.77], [-1.71, 0.98, 18.68], [-3.41, 0.0, 20.09], [-3.41, 1.97, 21.49], [-1.7, 0.99, 24.35], [-3.37, 0.06, 25.78], [-3.46, 2.0, 27.17], [-3.41, 3.93, 7.23], [-5.12, 2.94, 8.64], [-5.12, -0.99, 10.05], [-3.41, 3.94, 12.96], [-5.12, 2.96, 14.36], [-5.12, -0.98, 15.77], [-3.41, 3.94, 18.68], [-5.12, 2.96, 20.09], [-5.12, -0.98, 21.49], [-3.42, 4.0, 24.39], [-5.12, 2.91, 25.72], [-5.04, -0.98, 27.28], [-6.83, -1.98, 7.23], [-0.0, 5.9, 8.64], [-0.0, 1.97, 10.05], [-6.82, -1.97, 12.96], [0.0, 0.0, 14.36], [-8.53, -0.98, 15.77], [-6.82, -1.97, 18.68], [0.0, 0.0, 20.09], [-8.53, -0.98, 21.49], [-6.8, -1.87, 24.39], [-8.46, 2.98, 25.7], [-0.15, 1.97, 27.38], [-0.0, 3.93, 7.23], [-1.71, 2.94, 8.64], [-1.71, 4.92, 10.05], [-0.0, 3.94, 12.96], [-1.71, 2.96, 14.36], [-1.71, 4.93, 15.77], [-0.0, 3.94, 18.68], [-1.71, 2.96, 20.09], [-1.71, 4.93, 21.49], [-0.0, 3.93, 24.39], [-1.77, 2.92, 25.74], [-1.56, 4.92, 27.16], [-7.99, -2.45, 46.26], [-0.33, 1.99, 46.53], [-1.37, 1.99, 45.0], [-6.71, 3.46, 44.95], [-7.77, -2.45, 43.38], [-0.34, 1.99, 43.41], [-1.37, 1.99, 41.86], [-6.73, 3.46, 41.85], [-7.77, -2.45, 40.31], [-0.33, 1.99, 40.31], [-1.37, 1.99, 38.76], [-6.73, 3.46, 38.76], [-7.77, -2.45, 37.21], [-0.33, 1.99, 37.21], [-1.37, 1.99, 35.66], [-6.73, 3.46, 35.66], [-7.77, -2.44, 34.1], [-0.33, 1.99, 34.11], [-1.37, 1.99, 32.55], [-6.74, 3.46, 32.57], [-7.78, -2.44, 30.97], [-0.32, 1.99, 30.99], [-1.45, 1.99, 29.49], [-6.68, 3.47, 29.53], [-3.72, 3.46, 46.26], [-4.59, -0.97, 46.53], [-5.63, -0.97, 45.0], [-2.44, 3.46, 44.95], [-3.51, 3.46, 43.38], [-4.6, -0.97, 43.41], [-5.63, -0.97, 41.86], [-2.46, 3.46, 41.85], [-3.5, 3.46, 40.31], [-4.6, -0.97, 40.31], [-5.64, -0.97, 38.76], [-2.46, 3.46, 38.76], [-3.5, 3.46, 37.21], [-4.6, -0.97, 37.21], [-5.64, -0.97, 35.66], [-2.46, 3.46, 35.66], [-3.5, 3.47, 34.1], [-4.6, -0.97, 34.1], [-5.64, -0.97, 32.54], [-2.46, 3.47, 32.58], [-3.49, 3.46, 30.99], [-4.57, -0.97, 30.98], [-5.72, -0.97, 29.47], [-2.45, 3.43, 29.54], [-7.99, 0.51, 46.26], [-0.33, 4.94, 46.53], [-1.37, 4.94, 45.0], [-6.71, 0.51, 44.95], [-7.77, 0.51, 43.38], [-0.34, 4.94, 43.41], [-1.37, 4.94, 41.86], [-6.73, 0.51, 41.85], [-7.77, 0.51, 40.31], [-0.33, 4.94, 40.31], [-1.37, 4.94, 38.76], [-6.73, 0.51, 38.76], [-7.77, 0.51, 37.21], [-0.33, 4.94, 37.21], [-1.37, 4.94, 35.66], [-6.73, 0.51, 35.66], [-7.77, 0.51, 34.11], [-0.33, 4.94, 34.1], [-1.37, 4.94, 32.54], [-6.74, 0.51, 32.57], [-7.78, 0.51, 30.97], [-0.33, 4.94, 30.96], [-1.58, 4.94, 29.49], [-6.68, 0.5, 29.54], [-3.72, 0.51, 46.26], [-4.59, 1.99, 46.53], [-5.63, 1.99, 45.0], [-2.44, 0.51, 44.95], [-3.51, 0.51, 43.38], [-4.6, 1.99, 43.41], [-5.63, 1.99, 41.86], [-2.46, 0.51, 41.85], [-3.5, 0.51, 40.31], [-4.6, 1.99, 40.31], [-5.64, 1.99, 38.76], [-2.46, 0.51, 38.76], [-3.5, 0.51, 37.21], [-4.6, 1.99, 37.21], [-5.64, 1.99, 35.66], [-2.46, 0.51, 35.66], [-3.5, 0.51, 34.1], [-4.59, 1.99, 34.13], [-5.65, 1.99, 32.6], [-2.46, 0.51, 32.57], [-3.49, 0.51, 30.99], [-4.56, 1.99, 31.08], [-5.82, 1.99, 29.76], [-2.44, 0.54, 29.54]], "relaxed_positions_A": [[-5.12, 0.98, 7.23], [-6.83, -0.01, 8.64], [-6.83, 1.97, 10.05], [-5.12, 0.98, 12.96], [-6.82, 0.0, 14.36], [-6.82, 1.97, 15.77], [-5.12, 0.98, 18.68], [-6.82, 0.0, 20.09], [-6.82, 1.97, 21.49], [-5.15, 0.94, 24.4], [-6.88, 0.04, 25.8], [-6.87, 2.02, 27.12], [-1.71, 0.98, 7.23], [-3.42, -0.01, 8.64], [-3.41, 1.97, 10.05], [-1.71, 0.98, 12.96], [-3.41, 0.0, 14.36], [-3.41, 1.97, 15.77], [-1.71, 0.98, 18.68], [-3.41, 0.0, 20.09], [-3.41, 1.97, 21.49], [-1.72, 0.98, 24.35], [-3.4, 0.04, 25.76], [-3.45, 1.98, 27.18], [-3.41, 3.93, 7.23], [-5.12, 2.94, 8.64], [-5.12, -0.99, 10.05], [-3.41, 3.94, 12.96], [-5.12, 2.96, 14.36], [-5.12, -0.98, 15.77], [-3.41, 3.94, 18.68], [-5.12, 2.96, 20.09], [-5.12, -0.98, 21.49], [-3.45, 3.98, 24.39], [-5.14, 2.9, 25.76], [-5.07, -0.99, 27.28], [-6.83, -1.98, 7.23], [-0.0, 5.9, 8.64], [-0.0, 1.97, 10.05], [-6.82, -1.97, 12.96], [0.0, 0.0, 14.36], [-8.53, -0.98, 15.77], [-6.82, -1.97, 18.68], [0.0, 0.0, 20.09], [-8.53, -0.98, 21.49], [-6.83, -1.9, 24.39], [-8.5, 2.94, 25.71], [-0.13, 1.96, 27.34], [-0.0, 3.93, 7.23], [-1.71, 2.94, 8.64], [-1.71, 4.92, 10.05], [0.0, 3.94, 12.96], [-1.71, 2.96, 14.36], [-1.71, 4.93, 15.77], [0.0, 3.94, 18.68], [-1.71, 2.96, 20.09], [-1.71, 4.93, 21.49], [-0.03, 3.91, 24.38], [-1.78, 2.9, 25.74], [-1.63, 4.91, 27.15], [-7.98, -2.44, 46.29], [-0.32, 1.99, 46.55], [-1.36, 1.99, 45.02], [-6.7, 3.47, 44.97], [-7.76, -2.44, 43.4], [-0.33, 2.0, 43.43], [-1.36, 1.99, 41.88], [-6.72, 3.47, 41.87], [-7.76, -2.44, 40.33], [-0.32, 1.99, 40.33], [-1.36, 2.0, 38.78], [-6.72, 3.47, 38.78], [-7.76, -2.44, 37.23], [-0.32, 1.99, 37.23], [-1.36, 2.0, 35.68], [-6.72, 3.47, 35.68], [-7.76, -2.44, 34.12], [-0.32, 1.99, 34.12], [-1.36, 2.0, 32.57], [-6.73, 3.47, 32.58], [-7.76, -2.44, 30.99], [-0.3, 2.0, 31.0], [-1.43, 2.0, 29.52], [-6.68, 3.47, 29.52], [-3.72, 3.47, 46.29], [-4.58, -0.96, 46.55], [-5.63, -0.96, 45.02], [-2.44, 3.47, 44.97], [-3.5, 3.47, 43.4], [-4.59, -0.96, 43.43], [-5.63, -0.96, 41.88], [-2.45, 3.47, 41.87], [-3.5, 3.47, 40.33], [-4.59, -0.96, 40.33], [-5.63, -0.96, 38.78], [-2.45, 3.47, 38.78], [-3.5, 3.47, 37.23], [-4.59, -0.96, 37.23], [-5.63, -0.96, 35.68], [-2.45, 3.47, 35.68], [-3.49, 3.48, 34.13], [-4.59, -0.96, 34.12], [-5.63, -0.96, 32.55], [-2.45, 3.47, 32.59], [-3.48, 3.47, 31.02], [-4.56, -0.96, 30.99], [-5.71, -0.96, 29.5], [-2.45, 3.44, 29.52], [-7.98, 0.52, 46.29], [-0.32, 4.95, 46.55], [-1.36, 4.95, 45.02], [-6.7, 0.52, 44.97], [-7.76, 0.52, 43.4], [-0.33, 4.95, 43.43], [-1.36, 4.95, 41.88], [-6.72, 0.52, 41.87], [-7.76, 0.52, 40.33], [-0.32, 4.95, 40.33], [-1.36, 4.95, 38.78], [-6.72, 0.52, 38.78], [-7.76, 0.52, 37.23], [-0.32, 4.95, 37.23], [-1.36, 4.95, 35.68], [-6.72, 0.52, 35.68], [-7.76, 0.52, 34.13], [-0.32, 4.95, 34.12], [-1.36, 4.95, 32.56], [-6.73, 0.52, 32.58], [-7.76, 0.52, 30.99], [-0.32, 4.95, 30.97], [-1.54, 4.94, 29.52], [-6.67, 0.52, 29.53], [-3.72, 0.52, 46.29], [-4.58, 1.99, 46.55], [-5.63, 1.99, 45.02], [-2.44, 0.52, 44.97], [-3.5, 0.52, 43.4], [-4.59, 2.0, 43.43], [-5.63, 1.99, 41.88], [-2.45, 0.52, 41.87], [-3.5, 0.52, 40.33], [-4.59, 1.99, 40.33], [-5.63, 2.0, 38.78], [-2.45, 0.52, 38.78], [-3.5, 0.52, 37.23], [-4.59, 1.99, 37.23], [-5.63, 2.0, 35.68], [-2.45, 0.52, 35.68], [-3.49, 0.51, 34.13], [-4.58, 1.99, 34.14], [-5.64, 1.99, 32.61], [-2.45, 0.52, 32.58], [-3.48, 0.52, 31.01], [-4.56, 2.0, 31.07], [-5.78, 2.0, 29.75], [-2.42, 0.55, 29.54]], "largest_force_eV_per_A": 0.019}, "notes_on_the_results": {"warnings": ["The joined cell has next to no gap in r²SCAN, so the offsets depend on how the states there are filled."]}, "run_times": ["structure search with the learned potential PET-MAD and D3 (156 atoms): 486 s on 16 vCPUs (AMD EPYC).", "r²SCAN+rVV10 potentials and edges of a bulk crystal in our DFT code, 2 runs (2 to 3 atoms): 6 to 9 s each on 16 vCPUs (Intel Xeon).", "HSE06 band edges of a bulk crystal in our DFT code, 2 runs (2 to 3 atoms): 8 to 12 s each on 16 vCPUs (Intel Xeon).", "r²SCAN+rVV10 relaxation of a slab in our DFT code, 3 runs (60 to 156 atoms): 19 to 383 s each on 16 vCPUs (AMD EPYC).", "r²SCAN+rVV10 single point of a slab in our DFT code, 3 runs (60 to 156 atoms): 31 to 233 s each on 16 vCPUs (AMD EPYC, Intel Xeon)."]}